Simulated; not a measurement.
{"series": "Adsorption of AsH3 on metals with adsorbed O", "what_changes": "the metal, with its usual cover of O", "about": "These values are gathered from the members' own records, and the series may have further members that aren't given here. A pair of members is compared in the methods that have both. The methods disagree on it if two put it in opposite orders, each by more than any stated margin, and it's otherwise too close to tell if one is within that margin. Signs are counted likewise. A percentage is null where the mean size is within the margin. Agreement between methods doesn't show that they're right.", "quantities": [{"quantity": "adsorption energy, in eV", "methods_and_checks": ["Plane-wave PAW DFT, with one adsorbate in a periodic slab's cell. A learned potential proposed the poses, r²SCAN+rVV10 relaxed the best, and the other functionals took its lowest structure, which they relaxed again on metals and left as it was elsewhere, so another form may be lower in them. Each value is for the lowest structure found in which the adsorbate stays whole, counted from the clean slab and the free adsorbate, and is negative for binding. A member that reacted in every start, or in effect in its lowest structure, is missing. Reactions weren't searched for and no barrier was calculated, so a member with no remark on a lower product may be only metastable too. Members can also differ in their cell, as each one's coverage shows, and unlike surfaces in their slab's thickness and in how fully they're ended."], "members": [{"member": "Mo(110), with half a layer of O in threefold hollows (2×1)", "note": "0.9 per nm²; As bonded to the surface's Mo at 2.64 Å; the search also met a lower product of a reaction, at -2.09 eV in r²SCAN+rVV10; its class is unchecked against measurements", "r²SCAN+rVV10": -0.89, "rev-vdW-DF2": -0.79, "vdW-DF2": -0.45, "RPBE": -0.2}, {"member": "Ru(0001), with a quarter layer of O in hcp hollows (2×2)", "note": "1.0 per nm²; As bonded to the surface's Ru at 2.44 Å; the search also met a lower product of a reaction, at -3.17 eV in r²SCAN+rVV10; its class is unchecked against measurements", "r²SCAN+rVV10": -1.64, "rev-vdW-DF2": -1.44, "vdW-DF2": -0.93, "RPBE": -0.78}, {"member": "W(110), with half a layer of O in threefold hollows (2×1)", "note": "0.9 per nm²; As bonded to the surface's W at 2.62 Å; the search also met a lower product of a reaction, at -1.79 eV in r²SCAN+rVV10; its class is unchecked against measurements", "r²SCAN+rVV10": -0.92, "rev-vdW-DF2": -0.79, "vdW-DF2": -0.41, "RPBE": -0.22}, {"member": "Ir(111), with a quarter layer of O in fcc hollows (2×2)", "note": "1.0 per nm²; As bonded to the surface's Ir at 2.38 Å; its class is unchecked against measurements", "r²SCAN+rVV10": -1.83, "rev-vdW-DF2": -1.56, "vdW-DF2": -0.99, "RPBE": -0.89}], "agreement": {"margin": 0.05, "all methods": {"on_each_member's_sign": {"agree": 4, "disagree": 0}, "on_each_pair's_order": {"agree": 5, "disagree": 0, "too_close_to_tell": 1}}, "rev-vdW-DF2 against r²SCAN+rVV10": {"on_each_member's_sign": {"agree": 4, "disagree": 0}, "on_each_pair's_order": {"agree": 5, "disagree": 0, "too_close_to_tell": 1}, "mean_difference": 0.175, "mean_absolute_difference_as_percent_of_the_mean_size": 13.3, "mean_absolute_difference_in_changes_between_members_as_percent_of_their_mean_size": 16.4}, "vdW-DF2 against r²SCAN+rVV10": {"on_each_member's_sign": {"agree": 4, "disagree": 0}, "on_each_pair's_order": {"agree": 5, "disagree": 0, "too_close_to_tell": 1}, "mean_difference": 0.625, "mean_absolute_difference_as_percent_of_the_mean_size": 47.3, "mean_absolute_difference_in_changes_between_members_as_percent_of_their_mean_size": 39.5}, "RPBE against r²SCAN+rVV10": {"on_each_member's_sign": {"agree": 4, "disagree": 0}, "on_each_pair's_order": {"agree": 5, "disagree": 0, "too_close_to_tell": 1}, "mean_difference": 0.797, "mean_absolute_difference_as_percent_of_the_mean_size": 60.4, "mean_absolute_difference_in_changes_between_members_as_percent_of_their_mean_size": 25.7}}}]}